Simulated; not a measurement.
{"material": "P6₃mc BeO(10-10) on R-3c RhF₃(11-20)", "family": "junctions of semiconductors and insulators", "design": {"substrate": "RhF3", "film": "BeO", "fit": 1}, "method": "One abrupt interface between two stoichiometric slabs in vacuum, at 0 K, with the film strained to the substrate. Indices are on the axes of each space group's standard setting. Each crystal was relaxed beforehand in r²SCAN+rVV10 in VASP. The learned potential PET-MAD ranked its faces and endings, and with D3 chose the arrangement, and but for magnetic metals and some other magnets set the film's thinning and inner displacements and each slab's far face, which DFT holds as they are. r²SCAN+rVV10 in our DFT code (PAW, 480 eV, dipole correction) relaxed up to 6 Å on each side of the interface, and the same atoms of each slab alone, for up to three pairs of endings. The values are those of the pair with the highest work of separation less the cost of its two cuts, which is the potential's less what the bare slabs gain in DFT. Band edges are those of the unstrained bulk crystals in HSE06, plus any spin–orbit shift from r²SCAN in VASP, lined up by the atoms' potentials in each slab's middle, and followed to the interface along any field there.", "check_against_measurements": {"summary": "The valence offsets were compared with published measurements on 103 pairs, whatever face was measured, and the conduction offsets on 40, many of them derived from measured gaps. They were 0.91 and 0.93 eV off (root mean square). Half of the valence offsets were within 0.38 eV, but 19 missed by over 1 eV, and the worst by 3.9 eV. Sorted afterwards, those with a face that is said to be made neutral by a partly filled plane, or with a warning of a field, did no better than predicting no change, and those with a gap of over 6 eV were about 1.2 eV off. The work and the dipole are unchecked. About a fifth of the library was added after this comparison: most of its magnets, ordered alloys and semimetals, every crystal of over 24 atoms, and those with Pr, Nd or a noble gas.", "properties": {"valence offset": {"bar": "missed, with a mean error in a change of 0.92 eV, against a bar of 0.35 and 1.76 for predicting no change", "least_change_taken_as_resolved": "0.95 eV"}, "conduction offset": {"bar": "missed, with a mean error in a change of 0.70 eV, against a bar of 0.35 and 1.42 for predicting no change", "least_change_taken_as_resolved": "0.95 eV"}}}, "known_limit": "Our DFT code often warns that a k-mesh, which is shifted off Γ, lacks the crystal's symmetry. For 107 bulk crystals with that warning, the HSE06 gaps were within 0.1 eV of VASP's. Its effect on the slabs is untested.", "warnings": ["Nothing tests how far the two crystals would react in time, or whether this interface could be grown. Other faces, endings or oxygen contents can give very different values."], "caution": "Some of these results are doubtful; see the notes after them.", "substrate": {"formula": "RhF3", "space_group": "R-3c", "lattice_lengths_A": [4.837, 4.837, 13.542], "face": "(11-20)", "cells_in_the_ending": 1, "outer_planes_before_relaxing": "F₃, Rh₂ at 0.8 Å, F₃ at 1.6 Å, F₃ at 2.4 Å", "on_the_relaxed_bare_face": "each element's outermost atom lies at a depth of 0.0 Å for F and 1.0 Å for Rh", "hse06_gap_eV": 3.2, "r2scan_rvv10_gap_without_spin_orbit_coupling_eV": 1.43, "spin_orbit_coupling_included": true, "bare_ionisation_energy_eV": 8.92, "bare_electron_affinity_eV": 5.72}, "film": {"formula": "BeO", "space_group": "P6_3mc", "lattice_lengths_A": [2.689, 2.689, 4.366], "face": "(10-10)", "cells_in_the_ending": 1, "outer_planes_before_relaxing": "BeO, BeO at 0.8 Å, BeO at 2.3 Å", "on_the_relaxed_bare_face": "each element's outermost atom lies at a depth of 0.0 Å for O and 0.2 Å for Be", "note": "The lattice lengths are the unstrained crystal's, and the bare levels the strained film's.", "hse06_gap_eV": 9.59, "r2scan_rvv10_gap_without_spin_orbit_coupling_eV": 8.51, "spin_orbit_coupling_included": false, "bare_ionisation_energy_eV": 8.55, "bare_electron_affinity_eV": -1.05}, "fit": "3 cells of BeO(10-10) on 1 of RhF₃(11-20), with [1-213] along [1-10-1], in 37.8 Å² and 164 atoms; the film is strained by +3.9% and +3.4% in the plane and −1.5% along its normal", "values": {"valence_offset_eV": -0.83, "conduction_offset_eV": 5.56, "work_of_separation_J_per_m2": 1.98, "shortest_distance_across_A": 1.57, "interface_dipole_eV": -1.2, "alignment": "straddling (type I), with the lower conduction edge in RhF₃ and the higher valence edge in RhF₃"}, "standard_errors": {}, "definitions": {"valence_offset_eV": "The film's valence edge less the substrate's.", "conduction_offset_eV": "The film's conduction edge less the substrate's.", "work_of_separation_J_per_m2": "The energy to part the interface into two relaxed slabs, with the film still strained.", "shortest_distance_across_A": "The shortest distance between an atom of the substrate and one of the film.", "interface_dipole_eV": "How far joining raises the film's levels against the substrate's, from where a common vacuum level puts them."}, "search": ["the learned potential PET-MAD, with D3's dispersion, relaxed 32 placings of 3 pairs of endings, and has a work of separation of 2.02 J/m² for this one", "RhF₃ ends, before relaxing and in one cell of its face, in F₃, Rh₂ at 0.8 Å, F₃ at 1.6 Å, F₃ at 2.4 Å", "BeO ends, before relaxing and in one cell of its face, in BeO, BeO at 0.8 Å, BeO at 2.3 Å"], "other_endings": ["in the same DFT with RhF₃ ending in F₂, F at 0.8 Å, Rh₂ at 1.6 Å, F₃ at 2.4 Å (the cut goes through a plane of F₃, and leaves it partly filled, with F₂), which ranks 1.08 J/m² behind: valence offset +0.71 eV, conduction offset +7.10 eV, dipole −0.64 eV and work of separation 0.96 J/m², with a bare ionisation energy of 9.90 eV for RhF₃ and Be–F nearest across (its joined cell's furthest atom, of Be, moved 0.34 Å; less sure, for a field in a slab and states deep in a bare slab's gap)", "in the same DFT with RhF₃ ending in F, F₂ at 0.8 Å, Rh₂ at 1.6 Å, F₃ at 2.4 Å (the cut goes through a plane of F₃, and leaves it partly filled, with F), which ranks 1.30 J/m² behind: valence offset −0.51 eV, conduction offset +5.88 eV, dipole −1.12 eV and work of separation 0.71 J/m², with a bare ionisation energy of 9.16 eV for RhF₃ and Be–F nearest across (its joined cell's furthest atom, of Be, moved 0.31 Å; less sure, for next to no gap in the joined cell and states deep in a bare slab's gap)"], "bonding": "shortest distance across 1.57 Å (Be–F, the film's atom first); contacts within 1.17 times their covalent radii and 0.7 Å of both atoms' shortest: Be–F 7.9 per nm² at 1.57–1.73 Å, O–Rh 5.3 per nm² at 2.15–2.24 Å", "structure": {"cell_A": [[5.308, 0.0, 0.0], [0.9, 7.125, 0.0], [0.0, 0.0, 53.76]], "symbols": "F F F Rh Rh F F F F F F Rh Rh F F F F F F Rh Rh F F F F F F Rh Rh F F F F F F Rh Rh F F F F F F Rh Rh F F F F F F Rh Rh F F F F F F Rh Rh F F F F F F Rh Rh F F F F F F Rh Rh F F F Be O Be O Be O Be O Be O Be O Be O Be O Be O Be O Be O Be O Be O Be O Be O Be O Be O Be O Be O Be O Be O Be O Be O Be O Be O Be O Be O Be O Be O Be O Be O Be O Be O Be O Be O Be O Be O Be O Be O Be O Be O Be O", "substrate_atoms": 80, "positions_from_the_learned_potential_A": [[2.87, 1.79, 7.38], [4.95, 6.46, 7.21], [1.71, 4.26, 7.2], [3.11, 3.58, 8.24], [2.64, 0.01, 8.24], [0.91, 0.63, 9.07], [4.83, 2.93, 9.07], [3.33, 5.35, 9.09], [5.98, 5.34, 9.84], [2.17, 2.97, 9.85], [3.58, 0.6, 9.86], [5.29, 0.0, 10.67], [0.46, 3.56, 10.67], [4.06, 4.15, 11.49], [2.59, 6.54, 11.49], [0.23, 1.78, 11.5], [2.88, 1.78, 12.28], [5.25, 6.51, 12.31], [1.41, 4.18, 12.31], [3.1, 3.56, 13.12], [3.55, 7.12, 13.12], [0.95, 0.62, 13.91], [4.81, 2.95, 13.91], [3.33, 5.34, 13.95], [0.68, 5.34, 14.7], [2.16, 2.95, 14.75], [3.6, 0.62, 14.75], [0.9, 7.12, 15.54], [0.45, 3.56, 15.54], [4.05, 4.18, 16.33], [2.61, 6.51, 16.33], [0.22, 1.78, 16.37], [2.88, 1.78, 17.12], [5.26, 6.51, 17.16], [1.4, 4.18, 17.16], [3.1, 3.56, 17.96], [3.55, 7.12, 17.96], [0.95, 0.62, 18.75], [4.81, 2.95, 18.75], [3.33, 5.34, 18.79], [0.68, 5.34, 19.54], [2.16, 2.95, 19.58], [3.6, 0.62, 19.58], [0.9, 7.12, 20.37], [0.45, 3.56, 20.37], [4.05, 4.18, 21.17], [2.61, 6.51, 21.17], [0.22, 1.78, 21.21], [2.88, 1.78, 21.96], [5.26, 6.51, 22.0], [1.4, 4.18, 22.0], [3.1, 3.56, 22.79], [3.55, 7.12, 22.79], [0.95, 0.62, 23.58], [4.81, 2.95, 23.58], [3.33, 5.34, 23.63], [0.68, 5.34, 24.38], [2.16, 2.95, 24.42], [3.6, 0.62, 24.42], [0.9, 7.12, 25.21], [0.45, 3.56, 25.21], [4.06, 4.16, 26.01], [2.6, 6.51, 26.0], [0.23, 1.78, 26.04], [2.88, 1.79, 26.83], [5.22, 6.54, 26.83], [1.42, 4.16, 26.84], [3.13, 3.58, 27.65], [2.6, 0.02, 27.64], [0.83, 0.51, 28.38], [4.87, 2.97, 28.48], [3.23, 5.37, 28.45], [5.64, 5.4, 29.26], [2.17, 3.09, 29.3], [3.46, 0.71, 29.3], [6.04, 7.12, 30.05], [5.77, 3.68, 30.13], [3.99, 3.88, 30.8], [2.46, 6.32, 30.68], [0.49, 1.72, 30.8], [4.97, 5.69, 46.37], [3.69, 4.89, 46.56], [3.93, 3.4, 45.98], [2.47, 2.49, 45.95], [5.82, 4.57, 44.32], [4.39, 3.68, 44.32], [3.19, 4.58, 43.61], [1.73, 3.68, 43.63], [5.09, 5.76, 42.07], [3.65, 4.86, 42.06], [3.91, 3.39, 41.31], [2.46, 2.49, 41.33], [5.83, 4.58, 39.78], [4.38, 3.68, 39.76], [3.17, 4.57, 39.02], [1.73, 3.68, 39.03], [5.09, 5.76, 37.48], [3.65, 4.86, 37.47], [3.91, 3.39, 36.72], [2.46, 2.49, 36.74], [5.82, 4.58, 35.18], [4.37, 3.69, 35.19], [4.62, 2.21, 34.48], [3.23, 1.26, 34.45], [5.1, 5.71, 32.77], [3.61, 4.94, 32.9], [3.77, 3.38, 32.28], [2.48, 2.49, 32.33], [2.6, 0.94, 46.37], [1.32, 0.14, 46.56], [2.47, 5.78, 45.98], [1.0, 4.87, 45.95], [4.35, 6.94, 44.32], [2.92, 6.06, 44.32], [1.72, 6.96, 43.61], [5.57, 6.06, 43.63], [2.72, 1.01, 42.07], [1.28, 0.11, 42.06], [2.44, 5.76, 41.31], [0.99, 4.87, 41.33], [4.36, 6.95, 39.78], [2.91, 6.05, 39.76], [1.7, 6.95, 39.02], [5.56, 6.05, 39.03], [2.72, 1.01, 37.48], [1.28, 0.11, 37.47], [2.44, 5.76, 36.72], [0.99, 4.87, 36.74], [4.37, 6.93, 35.18], [2.91, 6.06, 35.2], [3.16, 4.6, 34.45], [1.72, 3.7, 34.48], [2.71, 1.05, 32.86], [1.31, 0.14, 32.92], [2.38, 5.74, 32.13], [1.0, 4.72, 32.04], [1.13, 3.31, 46.37], [5.16, 2.52, 46.56], [5.4, 1.03, 45.98], [3.94, 0.12, 45.95], [1.98, 2.19, 44.32], [0.55, 1.31, 44.32], [4.66, 2.21, 43.61], [3.2, 1.31, 43.63], [1.25, 3.39, 42.07], [5.12, 2.49, 42.06], [5.38, 1.01, 41.31], [3.93, 0.12, 41.33], [1.99, 2.2, 39.78], [0.54, 1.3, 39.76], [4.64, 2.2, 39.02], [3.2, 1.3, 39.03], [1.25, 3.39, 37.48], [5.12, 2.49, 37.47], [5.38, 1.01, 36.72], [3.93, 0.12, 36.74], [2.0, 2.2, 35.19], [0.55, 1.3, 35.19], [1.72, 6.94, 34.45], [5.58, 6.04, 34.38], [1.28, 3.34, 32.92], [5.09, 2.52, 32.96], [5.41, 1.08, 32.33], [4.17, 0.06, 31.98]], "relaxed_positions_A": [[2.87, 1.79, 7.38], [4.95, 6.46, 7.21], [1.71, 4.26, 7.2], [3.11, 3.58, 8.24], [2.64, 0.01, 8.24], [0.91, 0.63, 9.07], [4.83, 2.93, 9.07], [3.33, 5.35, 9.09], [5.98, 5.34, 9.84], [2.17, 2.97, 9.85], [3.58, 0.6, 9.86], [5.29, 0.0, 10.67], [0.46, 3.56, 10.67], [4.06, 4.15, 11.49], [2.59, 6.54, 11.49], [0.23, 1.78, 11.5], [2.88, 1.78, 12.28], [5.25, 6.51, 12.31], [1.41, 4.18, 12.31], [3.1, 3.56, 13.12], [3.55, 7.12, 13.12], [0.95, 0.62, 13.91], [4.81, 2.95, 13.91], [3.33, 5.34, 13.95], [0.68, 5.34, 14.7], [2.16, 2.95, 14.75], [3.6, 0.62, 14.75], [0.9, 7.12, 15.54], [0.45, 3.56, 15.54], [4.05, 4.18, 16.33], [2.61, 6.51, 16.33], [0.22, 1.78, 16.37], [2.88, 1.78, 17.12], [5.26, 6.51, 17.16], [1.4, 4.18, 17.16], [3.1, 3.56, 17.96], [3.55, 7.12, 17.96], [0.95, 0.62, 18.75], [4.81, 2.95, 18.75], [3.33, 5.34, 18.79], [0.68, 5.34, 19.54], [2.16, 2.95, 19.58], [3.6, 0.62, 19.58], [0.9, 7.12, 20.37], [0.45, 3.56, 20.37], [4.05, 4.18, 21.17], [2.61, 6.51, 21.17], [0.22, 1.78, 21.21], [2.88, 1.78, 21.96], [5.26, 6.51, 22.0], [1.4, 4.18, 22.0], [3.1, 3.56, 22.79], [3.55, 7.12, 22.79], [0.95, 0.62, 23.58], [4.81, 2.95, 23.58], [3.33, 5.34, 23.63], [0.68, 5.34, 24.38], [2.16, 2.95, 24.42], [3.6, 0.62, 24.42], [0.9, 7.12, 25.21], [0.45, 3.56, 25.21], [4.06, 4.16, 26.0], [2.61, 6.51, 25.99], [0.23, 1.78, 26.04], [2.88, 1.79, 26.82], [5.22, 6.54, 26.83], [1.42, 4.16, 26.84], [3.13, 3.57, 27.65], [2.6, 0.01, 27.63], [0.83, 0.5, 28.36], [4.88, 2.97, 28.46], [3.23, 5.37, 28.44], [5.63, 5.41, 29.25], [2.17, 3.08, 29.28], [3.47, 0.72, 29.28], [6.04, 7.13, 30.04], [5.76, 3.69, 30.11], [3.98, 3.88, 30.78], [2.46, 6.31, 30.66], [0.48, 1.72, 30.78], [4.97, 5.69, 46.37], [3.69, 4.89, 46.55], [3.93, 3.4, 45.98], [2.46, 2.49, 45.95], [5.81, 4.57, 44.32], [4.39, 3.68, 44.32], [3.19, 4.58, 43.61], [1.73, 3.68, 43.63], [5.09, 5.76, 42.07], [3.64, 4.87, 42.05], [3.9, 3.39, 41.31], [2.46, 2.49, 41.32], [5.82, 4.58, 39.78], [4.38, 3.68, 39.76], [3.17, 4.57, 39.01], [1.72, 3.68, 39.03], [5.09, 5.76, 37.48], [3.64, 4.87, 37.47], [3.9, 3.39, 36.72], [2.46, 2.49, 36.74], [5.82, 4.58, 35.18], [4.36, 3.69, 35.18], [4.62, 2.21, 34.47], [3.22, 1.27, 34.44], [5.1, 5.71, 32.76], [3.6, 4.94, 32.89], [3.76, 3.38, 32.27], [2.47, 2.5, 32.31], [2.6, 0.94, 46.37], [1.32, 0.14, 46.55], [2.46, 5.78, 45.98], [0.99, 4.87, 45.95], [4.34, 6.94, 44.32], [2.92, 6.06, 44.32], [1.72, 6.96, 43.61], [5.57, 6.06, 43.63], [2.72, 1.01, 42.07], [1.27, 0.12, 42.05], [2.43, 5.76, 41.31], [0.99, 4.87, 41.32], [4.35, 6.95, 39.78], [2.91, 6.05, 39.76], [1.7, 6.95, 39.01], [5.56, 6.05, 39.03], [2.72, 1.01, 37.48], [1.27, 0.12, 37.47], [2.43, 5.76, 36.72], [0.99, 4.87, 36.74], [4.37, 6.94, 35.17], [2.91, 6.06, 35.19], [3.15, 4.6, 34.45], [1.72, 3.7, 34.47], [2.68, 1.07, 32.86], [1.3, 0.14, 32.91], [2.37, 5.75, 32.13], [1.0, 4.72, 32.03], [1.13, 3.31, 46.37], [5.16, 2.52, 46.55], [5.4, 1.03, 45.98], [3.93, 0.12, 45.95], [1.97, 2.19, 44.32], [0.55, 1.31, 44.32], [4.65, 2.21, 43.61], [3.2, 1.31, 43.63], [1.25, 3.39, 42.07], [5.11, 2.49, 42.05], [5.37, 1.01, 41.31], [3.93, 0.12, 41.32], [1.98, 2.2, 39.78], [0.54, 1.3, 39.76], [4.64, 2.2, 39.01], [3.19, 1.3, 39.03], [1.25, 3.39, 37.48], [5.11, 2.49, 37.47], [5.37, 1.01, 36.72], [3.93, 0.12, 36.74], [1.99, 2.2, 35.19], [0.54, 1.31, 35.18], [1.71, 6.94, 34.44], [5.58, 6.04, 34.38], [1.27, 3.35, 32.91], [5.08, 2.52, 32.94], [5.39, 1.08, 32.33], [4.18, 0.05, 31.96]], "largest_force_eV_per_A": 0.055}, "notes_on_the_results": {"warnings": ["Alone, the slab of RhF₃ has states deep in its gap, as a face that isn't fully reconstructed does. Its bare levels, the dipole and the work may therefore be far from a real surface's, and so may the line-up where the crystals hardly bond.", "In the slab of BeO, the elements' potentials have shifted from the bulk's by amounts that differ by 0.26 eV, and their mean places its edges."]}, "run_times": ["structure search with the learned potential PET-MAD and D3 (164 atoms): 379 s on 16 vCPUs (AMD EPYC).", "r²SCAN+rVV10 potentials and edges of a bulk crystal in our DFT code, 2 runs (4 to 8 atoms): 3 to 4 s each on 16 vCPUs (AMD EPYC).", "HSE06 band edges of a bulk crystal in our DFT code, 2 runs (4 to 8 atoms): 4 to 6 s each on 16 vCPUs (AMD EPYC).", "r²SCAN+rVV10 relaxation of a slab in our DFT code, 7 runs (80 to 164 atoms): 43 to 363 s each on 16 vCPUs (AMD EPYC).", "r²SCAN+rVV10 single point of a slab in our DFT code, 7 runs (80 to 164 atoms): 29 to 303 s each on 16 vCPUs (AMD EPYC)."]}